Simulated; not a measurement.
{"title": "A metal's adatom takes a ligand from the terrace and desorbs (the metal and its face: Cu on Cu(111); the element that it takes: Cl; the atoms of that element that it already has: 1; its other ligands, which are O atoms: 0; the atoms of that element on the cell's terrace: 6)", "sort": "a metal's adatom takes a ligand from the terrace and desorbs", "series": [{"series": "A metal's adatom takes a ligand from the terrace and desorbs (the element that it takes: Cl; the atoms of that element that it already has: 1; its other ligands, which are O atoms: 0; the atoms of that element on the cell's terrace: 6)", "what_changes": "the metal and its face", "here": "Cu on Cu(111)"}, {"series": "A metal's adatom takes a ligand from the terrace and desorbs (the metal and its face: Cu on Cu(111); the element that it takes: Cl; the atoms of that element that it already has: 1; its other ligands, which are O atoms: 0)", "what_changes": "the atoms of that element on the cell's terrace", "here": 6}], "method": "The structures were to be converged with r²SCAN+rVV10 on a slab, in the DFT code, after any search for them with a learned potential.", "no_result": "The step wasn't searched, since in a learned potential none of 192 starts relaxed to such a site. DFT didn't test that.", "run_times": ["search for an adatom's site with the learned potential PET-MAD and D3(BJ), 2 runs (72 atoms): 413 to 678 s each on 16 vCPUs (AMD EPYC, Intel Xeon).", "r²SCAN+rVV10 relaxations of a molecule in the DFT code, from several shapes and spins (3 atoms): 491 s on 8 vCPUs (AMD EPYC)."]}